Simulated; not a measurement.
{"material": "Pa-3 FeS₂(100) on I4/mmm Ca₂ZnN₂(001)", "family": "junctions of semiconductors and insulators", "design": {"substrate": "Ca2ZnN2", "film": "FeS2", "fit": 1}, "method": "One abrupt interface between two stoichiometric slabs in vacuum, at 0 K, with the film strained to the substrate. Indices are on the axes of each space group's standard setting. Each crystal was relaxed beforehand in r²SCAN+rVV10 in VASP. The learned potential PET-MAD ranked its faces and endings, and with D3 chose the arrangement, and but for magnetic metals and some other magnets set the film's thinning and inner displacements and each slab's far face, which DFT holds as they are. r²SCAN+rVV10 in our DFT code (PAW, 480 eV, dipole correction) relaxed up to 6 Å on each side of the interface, and the same atoms of each slab alone, for up to three pairs of endings. The values are those of the pair with the highest work of separation less the cost of its two cuts, which is the potential's less what the bare slabs gain in DFT. Band edges are those of the unstrained bulk crystals in HSE06, plus any spin–orbit shift from r²SCAN in VASP, lined up by the atoms' potentials in each slab's middle, and followed to the interface along any field there.", "check_against_measurements": {"summary": "The valence offsets were compared with published measurements on 103 pairs, whatever face was measured, and the conduction offsets on 40, many of them derived from measured gaps. They were 0.91 and 0.93 eV off (root mean square). Half of the valence offsets were within 0.38 eV, but 19 missed by over 1 eV, and the worst by 3.9 eV. Sorted afterwards, those with a face that is said to be made neutral by a partly filled plane, or with a warning of a field, did no better than predicting no change, and those with a gap of over 6 eV were about 1.2 eV off. The work and the dipole are unchecked. About a fifth of the library was added after this comparison: most of its magnets, ordered alloys and semimetals, every crystal of over 24 atoms, and those with Pr, Nd or a noble gas.", "properties": {"valence offset": {"bar": "missed, with a mean error in a change of 0.92 eV, against a bar of 0.35 and 1.76 for predicting no change", "least_change_taken_as_resolved": "0.95 eV"}, "conduction offset": {"bar": "missed, with a mean error in a change of 0.70 eV, against a bar of 0.35 and 1.42 for predicting no change", "least_change_taken_as_resolved": "0.95 eV"}}}, "known_limit": "Our DFT code often warns that a k-mesh, which is shifted off Γ, lacks the crystal's symmetry. For 107 bulk crystals with that warning, the HSE06 gaps were within 0.1 eV of VASP's. Its effect on the slabs is untested.", "warnings": ["Nothing tests how far the two crystals would react in time, or whether this interface could be grown. Other faces, endings or oxygen contents can give very different values."], "caution": "Some of these results are doubtful; see the notes after them.", "substrate": {"formula": "Ca2ZnN2", "space_group": "I4/mmm", "lattice_lengths_A": [3.563, 3.563, 12.53], "face": "(001)", "cells_in_the_ending": 1, "outer_planes_before_relaxing": "CaN, Zn at 2.0 Å", "on_the_relaxed_bare_face": "each element's outermost atom lies at a depth of 0.0 Å for Ca, 0.2 Å for N and 2.0 Å for Zn", "hse06_gap_eV": 1.6, "r2scan_rvv10_gap_without_spin_orbit_coupling_eV": 0.94, "spin_orbit_coupling_included": true, "bare_ionisation_energy_eV": 2.53, "bare_electron_affinity_eV": 0.93}, "film": {"formula": "FeS2", "space_group": "Pa-3", "lattice_lengths_A": [5.389, 5.389, 5.389], "face": "(100)", "cells_in_the_ending": 1, "outer_planes_before_relaxing": "S₂, Fe₂ at 0.6 Å, S₂ at 1.2 Å, S₂ at 2.7 Å", "on_the_relaxed_bare_face": "each element's outermost atom lies at a depth of 0.0 Å for S and 0.7 Å for Fe", "note": "The lattice lengths are the unstrained crystal's, and the bare levels the strained film's.", "hse06_gap_eV": 2.24, "r2scan_rvv10_gap_without_spin_orbit_coupling_eV": 0.92, "spin_orbit_coupling_included": false, "bare_ionisation_energy_eV": 6.47, "bare_electron_affinity_eV": 4.24}, "fit": "2 cells of FeS₂(100) on 5 of Ca₂ZnN₂(001), with [01-1] along [2-10], in 63.5 Å² and 208 atoms; the film is strained by +4.5% and +4.5% in the plane and −1.2% along its normal", "values": {"valence_offset_eV": -1.64, "conduction_offset_eV": -1.0, "work_of_separation_J_per_m2": 0.7, "shortest_distance_across_A": 3.01, "interface_dipole_eV": 2.31, "alignment": "staggered (type II), with the lower conduction edge in FeS₂ and the higher valence edge in Ca₂ZnN₂"}, "standard_errors": {"valence_offset_eV": 0.2, "conduction_offset_eV": 0.2, "interface_dipole_eV": 0.2}, "definitions": {"valence_offset_eV": "The film's valence edge less the substrate's.", "conduction_offset_eV": "The film's conduction edge less the substrate's.", "work_of_separation_J_per_m2": "The energy to part the interface into two relaxed slabs, with the film still strained.", "shortest_distance_across_A": "The shortest distance between an atom of the substrate and one of the film.", "interface_dipole_eV": "How far joining raises the film's levels against the substrate's, from where a common vacuum level puts them.", "standard_errors": "Rough allowances for tied endings, a field in a slab, charge in r²SCAN's bands or a semimetal's gap on the k-mesh. They aren't statistical, and leave out the method's own error."}, "search": ["the learned potential PET-MAD, with D3's dispersion, relaxed 32 placings, and has a work of separation of 0.78 J/m² for this one", "Ca₂ZnN₂ ends, before relaxing and in one cell of its face, in CaN, Zn at 2.0 Å", "FeS₂ ends, before relaxing and in one cell of its face, in S₂, Fe₂ at 0.6 Å, S₂ at 1.2 Å, S₂ at 2.7 Å"], "other_endings": [], "bonding": "shortest distance across 3.01 Å (S–Ca, the film's atom first); contacts within 1.17 times their covalent radii and 0.7 Å of both atoms' shortest: S–Ca 9.5 per nm² at 3.01–3.26 Å, Fe–Ca 1.6 per nm² at 3.31 Å", "structure": {"cell_A": [[3.563, 7.127, 0.0], [-7.127, 3.563, 0.0], [0.0, 0.0, 61.44]], "symbols": "Ca N Zn N Ca Ca N Zn N Ca Ca N Zn N Ca Ca N Zn N Ca Ca N Zn N Ca Ca N Zn N Ca Ca N Zn N Ca Ca N Zn N Ca Ca N Zn N Ca Ca N Zn N Ca Ca N Zn N Ca Ca N Zn N Ca Ca N Zn N Ca Ca N Zn N Ca Ca N Zn N Ca Ca N Zn N Ca Ca N Zn N Ca Ca N Zn N Ca Ca N Zn N Ca Ca N Zn N Ca S S Fe Fe S S S S Fe Fe S S S S Fe Fe S S S S Fe Fe S S S S Fe Fe S S S S Fe Fe S S S S Fe Fe S S S S Fe Fe S S S S Fe Fe S S S S Fe Fe S S S S Fe Fe S S S S Fe Fe S S S S Fe Fe S S S S Fe Fe S S S S Fe Fe S S S S Fe Fe S S S S Fe Fe S S S S Fe Fe S S", "substrate_atoms": 100, "positions_from_the_learned_potential_A": [[-3.56, 3.56, 6.63], [-1.78, 5.35, 6.88], [-1.78, 5.35, 8.7], [-1.78, 5.34, 10.52], [-3.56, 3.56, 10.73], [-1.78, 5.34, 12.89], [-0.0, 7.13, 13.1], [-3.56, 3.56, 14.93], [-3.56, 3.56, 16.76], [-1.78, 5.34, 16.97], [-3.56, 3.56, 19.16], [-1.78, 5.34, 19.37], [-1.78, 5.34, 21.2], [-1.78, 5.34, 23.02], [-3.56, 3.56, 23.23], [-1.79, 5.34, 25.41], [0.01, 7.13, 25.56], [-3.58, 3.51, 27.42], [-3.59, 3.48, 29.22], [-1.86, 5.33, 29.45], [-3.56, 7.13, 6.63], [-1.78, 8.91, 6.88], [-1.78, 8.91, 8.7], [-1.78, 8.91, 10.52], [-3.56, 7.13, 10.73], [-1.78, 8.91, 12.89], [-3.56, 3.56, 13.1], [-3.56, 7.13, 14.93], [-3.56, 7.13, 16.76], [-1.78, 8.91, 16.97], [-3.56, 7.13, 19.16], [-1.78, 8.91, 19.37], [-1.78, 8.91, 21.2], [-1.78, 8.91, 23.02], [-3.56, 7.13, 23.23], [-1.79, 8.91, 25.42], [-3.56, 3.56, 25.59], [-3.62, 7.13, 27.4], [-3.66, 7.1, 29.2], [-1.83, 8.82, 29.62], [-7.13, 3.56, 6.63], [-5.35, 5.35, 6.88], [-5.34, 5.35, 8.7], [-5.34, 5.34, 10.52], [-3.56, 10.69, 10.73], [-5.34, 5.34, 12.89], [-3.56, 7.13, 13.1], [-7.13, 3.56, 14.93], [-7.13, 3.56, 16.76], [-5.34, 5.34, 16.97], [-7.13, 3.56, 19.16], [-5.34, 5.34, 19.37], [-5.34, 5.34, 21.2], [-5.34, 5.34, 23.02], [-7.13, 3.56, 23.23], [-5.35, 5.34, 25.42], [-3.56, 7.13, 25.58], [-3.57, 10.67, 27.44], [3.54, 7.09, 29.25], [-5.36, 5.28, 29.63], [0.0, 3.56, 6.63], [1.78, 5.35, 6.88], [1.78, 5.35, 8.7], [1.78, 5.34, 10.52], [0.0, 3.56, 10.73], [1.78, 5.34, 12.89], [3.56, 7.13, 13.1], [0.0, 3.56, 14.93], [0.0, 3.56, 16.76], [1.78, 5.34, 16.97], [0.0, 3.56, 19.16], [1.78, 5.34, 19.37], [1.78, 5.34, 21.2], [1.78, 5.34, 23.02], [0.0, 3.56, 23.23], [1.78, 5.35, 25.42], [-7.12, 3.56, 25.61], [-0.01, 3.57, 27.41], [-0.07, 3.59, 29.21], [1.7, 5.38, 29.64], [0.0, 7.13, 6.63], [-1.78, 1.78, 6.88], [-1.78, 1.78, 8.7], [-1.78, 1.78, 10.52], [0.0, 7.13, 10.73], [-1.78, 1.78, 12.89], [-0.0, 3.56, 13.1], [0.0, 7.13, 14.93], [0.0, 7.13, 16.76], [-1.78, 1.78, 16.97], [0.0, 7.13, 19.16], [-1.78, 1.78, 19.37], [-1.78, 1.78, 21.2], [-1.78, 1.78, 23.02], [0.0, 7.13, 23.23], [-1.78, 1.78, 25.42], [0.01, 3.56, 25.58], [-0.01, 7.13, 27.38], [-0.07, 7.09, 29.17], [-1.74, 1.77, 29.65], [0.51, 5.19, 54.81], [-1.72, 2.96, 54.81], [-5.25, 7.07, 54.14], [-1.64, 5.13, 54.14], [-3.98, 5.13, 53.75], [-1.78, 7.45, 53.75], [-0.92, 4.78, 52.17], [-3.11, 2.43, 52.17], [-2.63, 7.86, 51.59], [-4.41, 4.29, 51.6], [-2.56, 5.59, 51.0], [-0.37, 7.92, 50.99], [0.54, 5.27, 49.55], [-1.65, 2.92, 49.54], [-5.29, 6.97, 48.94], [-1.73, 5.19, 48.94], [-4.0, 5.1, 48.34], [-1.81, 7.45, 48.34], [-0.92, 4.78, 46.88], [-3.11, 2.43, 46.88], [-2.62, 7.86, 46.28], [-4.4, 4.29, 46.28], [-2.54, 5.59, 45.68], [-0.35, 7.94, 45.68], [0.54, 5.27, 44.22], [-1.65, 2.92, 44.22], [-5.29, 6.97, 43.62], [-1.73, 5.19, 43.62], [-4.0, 5.1, 43.02], [-1.81, 7.45, 43.02], [-0.92, 4.78, 41.56], [-3.11, 2.43, 41.56], [-2.62, 7.86, 40.96], [-4.4, 4.29, 40.96], [-2.54, 5.59, 40.36], [-0.35, 7.94, 40.35], [0.54, 5.27, 38.9], [-1.65, 2.92, 38.89], [-5.29, 6.97, 38.29], [-1.73, 5.19, 38.29], [-4.0, 5.1, 37.69], [-1.81, 7.45, 37.69], [-0.9, 4.77, 36.26], [-3.09, 2.45, 36.25], [-2.6, 7.86, 35.64], [-4.39, 4.3, 35.64], [-2.55, 5.6, 35.07], [-0.35, 7.93, 35.06], [0.52, 5.22, 33.5], [-1.7, 2.92, 33.49], [-5.34, 6.87, 33.1], [-1.83, 5.24, 33.11], [-3.97, 5.19, 32.41], [-1.73, 7.45, 32.38], [-4.84, 3.41, 54.81], [-3.5, 8.31, 54.81], [0.09, 8.85, 54.14], [-3.42, 10.48, 54.14], [1.37, 6.91, 53.75], [0.0, 2.1, 53.75], [-2.7, 10.12, 52.17], [-4.89, 7.78, 52.17], [-0.85, 2.51, 51.59], [0.93, 6.07, 51.6], [2.79, 7.38, 51.0], [-5.71, 6.14, 50.99], [-4.81, 3.49, 49.55], [-3.43, 8.27, 49.54], [0.05, 8.75, 48.94], [-3.51, 10.53, 48.94], [1.35, 6.88, 48.34], [-0.03, 2.11, 48.34], [-2.71, 10.12, 46.88], [-4.89, 7.77, 46.88], [-0.84, 2.51, 46.28], [0.94, 6.08, 46.28], [2.81, 7.38, 45.68], [-5.7, 6.16, 45.68], [-4.81, 3.49, 44.22], [-3.43, 8.27, 44.22], [0.05, 8.75, 43.62], [-3.51, 10.53, 43.62], [1.35, 6.88, 43.02], [-0.03, 2.11, 43.02], [-2.71, 10.12, 41.56], [-4.89, 7.77, 41.56], [-0.84, 2.51, 40.96], [0.94, 6.08, 40.96], [2.81, 7.38, 40.36], [-5.7, 6.16, 40.35], [-4.81, 3.49, 38.9], [-3.43, 8.27, 38.89], [0.05, 8.75, 38.29], [-3.51, 10.53, 38.29], [1.35, 6.88, 37.69], [-0.03, 2.11, 37.69], [-2.68, 10.12, 36.24], [-4.87, 7.79, 36.25], [-0.82, 2.51, 35.64], [0.96, 6.08, 35.64], [2.81, 7.37, 35.05], [-5.7, 6.15, 35.06], [-4.84, 3.44, 33.47], [-3.46, 8.29, 33.47], [0.02, 8.65, 33.09], [-3.59, 10.58, 33.06], [1.4, 6.94, 32.4], [0.03, 2.05, 32.41]], "relaxed_positions_A": [[-3.56, 3.56, 6.63], [-1.78, 5.35, 6.88], [-1.78, 5.35, 8.7], [-1.78, 5.34, 10.52], [-3.56, 3.56, 10.73], [-1.78, 5.34, 12.89], [0.0, 7.13, 13.1], [-3.56, 3.56, 14.93], [-3.56, 3.56, 16.76], [-1.78, 5.34, 16.97], [-3.56, 3.56, 19.16], [-1.78, 5.34, 19.37], [-1.78, 5.34, 21.2], [-1.78, 5.34, 23.02], [-3.56, 3.56, 23.23], [-1.79, 5.34, 25.42], [-0.0, 7.13, 25.58], [-3.58, 3.52, 27.45], [-3.59, 3.52, 29.27], [-1.88, 5.36, 29.6], [-3.56, 7.13, 6.63], [-1.78, 8.91, 6.88], [-1.78, 8.91, 8.7], [-1.78, 8.91, 10.52], [-3.56, 7.13, 10.73], [-1.78, 8.91, 12.89], [-3.56, 3.56, 13.1], [-3.56, 7.13, 14.93], [-3.56, 7.13, 16.76], [-1.78, 8.91, 16.97], [-3.56, 7.13, 19.16], [-1.78, 8.91, 19.37], [-1.78, 8.91, 21.2], [-1.78, 8.91, 23.02], [-3.56, 7.13, 23.23], [-1.79, 8.9, 25.42], [-3.57, 3.56, 25.63], [-3.62, 7.14, 27.44], [-3.65, 7.13, 29.25], [-1.81, 8.85, 29.61], [-7.13, 3.56, 6.63], [-5.35, 5.35, 6.88], [-5.34, 5.35, 8.7], [-5.34, 5.34, 10.52], [-3.56, 10.69, 10.73], [-5.34, 5.34, 12.89], [-3.56, 7.13, 13.1], [-7.13, 3.56, 14.93], [-7.13, 3.56, 16.76], [-5.34, 5.34, 16.97], [-7.13, 3.56, 19.16], [-5.34, 5.34, 19.37], [-5.34, 5.34, 21.2], [-5.34, 5.34, 23.02], [-7.13, 3.56, 23.23], [-5.35, 5.34, 25.43], [-3.57, 7.13, 25.62], [-3.56, 10.67, 27.47], [3.54, 7.11, 29.29], [-5.38, 5.34, 29.63], [0.0, 3.56, 6.63], [1.78, 5.35, 6.88], [1.78, 5.35, 8.7], [1.78, 5.34, 10.52], [0.0, 3.56, 10.73], [1.78, 5.34, 12.89], [3.56, 7.13, 13.1], [0.0, 3.56, 14.93], [0.0, 3.56, 16.76], [1.78, 5.34, 16.97], [0.0, 3.56, 19.16], [1.78, 5.34, 19.37], [1.78, 5.34, 21.2], [1.78, 5.34, 23.02], [0.0, 3.56, 23.23], [1.77, 5.35, 25.42], [-7.13, 3.56, 25.64], [-0.03, 3.59, 27.45], [-0.06, 3.6, 29.25], [1.7, 5.4, 29.63], [0.0, 7.13, 6.63], [-1.78, 1.78, 6.88], [-1.78, 1.78, 8.7], [-1.78, 1.78, 10.52], [0.0, 7.13, 10.73], [-1.78, 1.78, 12.89], [0.0, 3.56, 13.1], [0.0, 7.13, 14.93], [0.0, 7.13, 16.76], [-1.78, 1.78, 16.97], [0.0, 7.13, 19.16], [-1.78, 1.78, 19.37], [-1.78, 1.78, 21.2], [-1.78, 1.78, 23.02], [0.0, 7.13, 23.23], [-1.78, 1.78, 25.43], [-0.0, 3.56, 25.62], [-0.03, 7.13, 27.41], [-0.05, 7.12, 29.2], [-1.76, 1.79, 29.66], [0.52, 5.19, 54.66], [-1.7, 2.95, 54.66], [-5.24, 7.06, 53.99], [-1.62, 5.12, 54.0], [-3.96, 5.12, 53.6], [-1.76, 7.44, 53.6], [-0.91, 4.77, 52.03], [-3.09, 2.43, 52.03], [-2.62, 7.85, 51.45], [-4.4, 4.28, 51.45], [-2.54, 5.59, 50.85], [-0.35, 7.92, 50.85], [0.55, 5.26, 49.4], [-1.63, 2.91, 49.4], [-5.28, 6.96, 48.8], [-1.72, 5.18, 48.8], [-3.98, 5.1, 48.2], [-1.8, 7.44, 48.2], [-0.91, 4.77, 46.74], [-3.09, 2.42, 46.74], [-2.61, 7.85, 46.14], [-4.39, 4.29, 46.14], [-2.52, 5.59, 45.54], [-0.34, 7.93, 45.53], [0.55, 5.26, 44.08], [-1.63, 2.91, 44.07], [-5.28, 6.96, 43.47], [-1.72, 5.18, 43.47], [-3.98, 5.1, 42.88], [-1.8, 7.44, 42.87], [-0.91, 4.77, 41.41], [-3.09, 2.42, 41.41], [-2.61, 7.85, 40.81], [-4.39, 4.29, 40.81], [-2.52, 5.59, 40.21], [-0.34, 7.93, 40.21], [0.55, 5.26, 38.75], [-1.63, 2.91, 38.75], [-5.28, 6.96, 38.15], [-1.72, 5.18, 38.15], [-3.98, 5.1, 37.55], [-1.8, 7.44, 37.55], [-0.9, 4.77, 36.09], [-3.08, 2.43, 36.09], [-2.6, 7.85, 35.48], [-4.38, 4.29, 35.48], [-2.52, 5.6, 34.9], [-0.32, 7.93, 34.89], [0.54, 5.21, 33.33], [-1.67, 2.96, 33.31], [-5.29, 6.86, 32.91], [-1.76, 5.23, 32.91], [-3.9, 5.22, 32.26], [-1.65, 7.39, 32.24], [-4.82, 3.4, 54.66], [-3.48, 8.3, 54.66], [0.11, 8.84, 53.99], [-3.4, 10.47, 54.0], [1.38, 6.9, 53.6], [0.02, 2.1, 53.6], [-2.69, 10.12, 52.03], [-4.88, 7.77, 52.03], [-0.83, 2.5, 51.45], [0.95, 6.07, 51.45], [2.8, 7.37, 50.85], [-5.7, 6.14, 50.85], [-4.79, 3.48, 49.4], [-3.41, 8.26, 49.4], [0.07, 8.74, 48.8], [-3.5, 10.52, 48.8], [1.36, 6.88, 48.2], [-0.02, 2.1, 48.2], [-2.69, 10.11, 46.74], [-4.88, 7.77, 46.74], [-0.82, 2.51, 46.14], [0.96, 6.07, 46.14], [2.82, 7.37, 45.54], [-5.69, 6.15, 45.53], [-4.79, 3.48, 44.08], [-3.41, 8.26, 44.07], [0.07, 8.74, 43.47], [-3.5, 10.52, 43.47], [1.36, 6.88, 42.88], [-0.02, 2.1, 42.87], [-2.69, 10.11, 41.41], [-4.88, 7.77, 41.41], [-0.82, 2.51, 40.81], [0.96, 6.07, 40.81], [2.82, 7.37, 40.21], [-5.69, 6.15, 40.21], [-4.79, 3.48, 38.75], [-3.41, 8.26, 38.75], [0.07, 8.74, 38.15], [-3.5, 10.52, 38.15], [1.36, 6.88, 37.55], [-0.02, 2.1, 37.55], [-2.68, 10.12, 36.08], [-4.87, 7.78, 36.09], [-0.82, 2.51, 35.47], [0.96, 6.06, 35.48], [2.83, 7.37, 34.88], [-5.67, 6.14, 34.89], [-4.79, 3.44, 33.31], [-3.44, 8.27, 33.31], [0.05, 8.67, 32.9], [-3.57, 10.58, 32.88], [1.43, 6.99, 32.26], [0.12, 2.03, 32.28]], "largest_force_eV_per_A": 0.039}, "notes_on_the_results": {"warnings": ["In r²SCAN's narrower gaps the two crystals' bands overlap, so charge that passes between them may make the offsets too small."]}, "run_times": ["structure search with the learned potential PET-MAD and D3 (208 atoms): 500 s on 16 vCPUs (AMD EPYC).", "r²SCAN+rVV10 potentials and edges of a bulk crystal in our DFT code, 2 runs (5 to 12 atoms): 7 to 13 s each on 16 vCPUs (AMD EPYC, Intel Xeon).", "HSE06 band edges of a bulk crystal in our DFT code, 2 runs (5 to 12 atoms): 6 to 9 s each on 16 vCPUs (AMD EPYC).", "r²SCAN+rVV10 relaxation of a slab in our DFT code, 3 runs (100 to 208 atoms): 86 to 2,023 s each on 16 vCPUs (AMD EPYC, Intel Xeon).", "r²SCAN+rVV10 single point of a slab in our DFT code (208 atoms): 455 s on 60 vCPUs (AMD EPYC).", "r²SCAN+rVV10 single point of a slab in our DFT code, 2 runs (100 to 108 atoms): 158 to 218 s each on 16 vCPUs (Intel Xeon)."]}